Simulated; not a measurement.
{"series": "Single impacts of Ar at 50 eV on monoclinic HfO₂(-111), along the normal, aimed at a point 0.1 Å from the highest atom", "what_changes": "the surface's ending or coverage, and with it the atoms at the aim", "about": "These values are gathered from the members' own records, and the series may have further members that aren't given here. A pair of members is compared in the methods that have both. The methods disagree on it if two put it in opposite orders, each by more than any stated margin, and it's otherwise too close to tell if one is within that margin. Signs are counted likewise. A percentage is null where the mean size is within the margin. Agreement between methods doesn't show that they're right.", "quantities": [{"quantity": "the share of its energy that the projectile takes away, in %", "methods_and_checks": ["Each value is from one trajectory of a neutral atom into a slab at rest, by Born–Oppenheimer dynamics in VASP in the functional that is named. It hasn't been checked against measurements. The periodic cells are small, which can change what leaves and the damage. Such cells were tested against much larger ones with Ar, on a learned potential. Where either cell lost an atom off its top, both lost as many in about 70%. The counts of broken bonds differed by 28% of their mean. Bonds are judged by distance."], "members": [{"member": "bare monoclinic HfO₂(-111)", "note": "In r²SCAN: The Ar is reflected, and keeps 1.39 eV (2.8% of its energy). Nothing else leaves within 302 fs. Once relaxed, atoms of the slab that have moved by over 1 Å: 3 O (the deepest began 2.5 Å beneath the host's top), of which 2 took a like atom's place. The furthest move is 2.80 Å. Bonds between its remaining atoms that are broken: 3 Hf–O. New ones: 4 Hf–O (2.06 to 2.51 Å).", "r²SCAN": 2.8}, {"member": "chlorinated monoclinic HfO₂(-111), with 2.3 terminal Cl and 6.9 bridging Cl per nm²", "note": "In r²SCAN: The Ar hasn't left by the end, when it's 5.1 Å above the host's top, with 0.5 eV of kinetic energy. It's going up, with 0.3 eV along the normal. Knocked off the top: Cl. Knocked clear, but too slow to get away: Cl. The computing time ran out before the impact was over, so the slab wasn't relaxed. The run in r²SCAN was stopped early, at 272 fs. Its own record lists a doubt."}, {"member": "fluorinated monoclinic HfO₂(-111), with 18.3 F per nm²", "note": "In r²SCAN: The Ar is reflected, and keeps 0.17 eV (0.3% of its energy). Knocked off the top: F. Once relaxed, atoms of the slab that have moved by over 1 Å: 1 O and 6 F (the deepest began 1.7 Å beneath the host's top), of which 1 took a like atom's place. The furthest move is 2.60 Å. Bonds between its remaining atoms that are broken: 5 Hf–F and 2 Hf–O. New ones: 7 Hf–F and 1 Hf–O (2.09 to 2.86 Å).", "r²SCAN": 0.3}]}, {"quantity": "the projectile's greatest depth beneath the top layer of Hf atoms, in Å", "methods_and_checks": ["Each value is from one trajectory of a neutral atom into a slab at rest, by Born–Oppenheimer dynamics in VASP in the functional that is named. It hasn't been checked against measurements. That layer's height is the one above which the slab at rest has about one such atom per 30 Å²."], "members": [{"member": "bare monoclinic HfO₂(-111)", "note": "Its highest Hf, which is bonded to 6 O, lies 0.3 Å above that layer, and its highest atom of any kind 1.2 Å.", "r²SCAN": -1.13}, {"member": "chlorinated monoclinic HfO₂(-111), with 2.3 terminal Cl and 6.9 bridging Cl per nm²", "note": "Its highest Hf, which is bonded to 3 Cl and 4 O, lies 0.1 Å above that layer, and its highest atom of any kind 2.3 Å. The run in r²SCAN was stopped early, at 272 fs. Its own record lists a doubt.", "r²SCAN": -3.11}, {"member": "fluorinated monoclinic HfO₂(-111), with 18.3 F per nm²", "note": "Its highest Hf, which is bonded to 3 O and 5 F, lies 0.3 Å above that layer, and its highest atom of any kind 2.1 Å.", "r²SCAN": -2.63}]}, {"quantity": "the greatest kinetic energy of any of the slab's atoms, in eV", "methods_and_checks": ["Each value is from one trajectory of a neutral atom into a slab at rest, by Born–Oppenheimer dynamics in VASP in the functional that is named. It hasn't been checked against measurements."], "members": [{"member": "bare monoclinic HfO₂(-111)", "r²SCAN": 20.25}, {"member": "chlorinated monoclinic HfO₂(-111), with 2.3 terminal Cl and 6.9 bridging Cl per nm²", "note": "The run in r²SCAN was stopped early, at 272 fs. Its own record lists a doubt.", "r²SCAN": 29.81}, {"member": "fluorinated monoclinic HfO₂(-111), with 18.3 F per nm²", "r²SCAN": 28.96}]}, {"quantity": "the potential energy at the step with the greatest force on the projectile, in eV", "methods_and_checks": ["Single points in VASP on structures from one r²SCAN trajectory for each member, counted from the slab at rest and the projectile far away. All the methods share those structures, and what an impact leaves is partly chance, so their agreement doesn't make a jump between members a trend. No such energy has been checked against a measurement."], "members": [{"member": "bare monoclinic HfO₂(-111)", "r²SCAN": 23.24, "r²SCAN+rVV10": 23.03, "PBEsol": 22.05, "RPBE": 23.82}, {"member": "chlorinated monoclinic HfO₂(-111), with 2.3 terminal Cl and 6.9 bridging Cl per nm²", "note": "The run in r²SCAN was stopped early, at 272 fs. Its own record lists a doubt.", "r²SCAN": 24.95, "r²SCAN+rVV10": 24.8, "PBEsol": 23.79, "RPBE": 25.05}, {"member": "fluorinated monoclinic HfO₂(-111), with 18.3 F per nm²", "r²SCAN": 22.82, "r²SCAN+rVV10": 22.67, "PBEsol": 21.91, "RPBE": 23.22}], "agreement": {"margin": 0.2, "all methods": {"on_each_member's_sign": {"agree": 3, "disagree": 0}, "on_each_pair's_order": {"agree": 2, "disagree": 0, "too_close_to_tell": 1}}, "r²SCAN+rVV10 against r²SCAN": {"on_each_member's_sign": {"agree": 3, "disagree": 0}, "on_each_pair's_order": {"agree": 3, "disagree": 0}, "mean_difference": -0.17, "mean_absolute_difference_as_percent_of_the_mean_size": 0.7, "mean_absolute_difference_in_changes_between_members_as_percent_of_their_mean_size": 2.8}, "PBEsol against r²SCAN": {"on_each_member's_sign": {"agree": 3, "disagree": 0}, "on_each_pair's_order": {"agree": 2, "disagree": 0, "too_close_to_tell": 1}, "mean_difference": -1.09, "mean_absolute_difference_as_percent_of_the_mean_size": 4.6, "mean_absolute_difference_in_changes_between_members_as_percent_of_their_mean_size": 13.1}, "RPBE against r²SCAN": {"on_each_member's_sign": {"agree": 3, "disagree": 0}, "on_each_pair's_order": {"agree": 3, "disagree": 0}, "mean_difference": 0.36, "mean_absolute_difference_as_percent_of_the_mean_size": 1.5, "mean_absolute_difference_in_changes_between_members_as_percent_of_their_mean_size": 22.5}}}, {"quantity": "the lasting energy of the relaxed slab and of all that left it, in eV", "methods_and_checks": ["Single points in VASP on structures from one r²SCAN trajectory for each member, counted from the slab at rest and the projectile far away. All the methods share those structures, and what an impact leaves is partly chance, so their agreement doesn't make a jump between members a trend. No such energy has been checked against a measurement. The periodic cells are small, which can change what leaves and the damage. Such cells were tested against much larger ones with Ar, on a learned potential. Where either cell lost an atom off its top, both lost as many in about 70%. The counts of broken bonds differed by 28% of their mean. Bonds are judged by distance."], "members": [{"member": "bare monoclinic HfO₂(-111)", "r²SCAN": 1.41, "r²SCAN+rVV10": 1.42, "PBEsol": 1.24, "RPBE": 1.19}, {"member": "chlorinated monoclinic HfO₂(-111), with 2.3 terminal Cl and 6.9 bridging Cl per nm²", "note": "It's left out, since something that couldn't get away along the normal was taken out. The run in r²SCAN was stopped early, at 272 fs. Its own record lists a doubt."}, {"member": "fluorinated monoclinic HfO₂(-111), with 18.3 F per nm²", "r²SCAN": 7.86, "RPBE": 7.3}]}]}